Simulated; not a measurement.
{"formula": "MnPt12Al3", "space_group": "P4/mmm", "property": "orbital make-up of the electronic states", "method": {"name": "r²SCAN, with Löwdin's projections of the states", "program": "our DFT code", "known_error": "In our tests on 61 crystals, our DFT code and VASP agreed within 0.05 eV on a centre and 1 point on a share nine times in ten, but another choice of orbitals often changes a share by 10 to 60% of itself, and typically moves a centre by 0.1 eV, or by 0.3 for an early metal's d and 0.7 for a metal's p."}, "notes": ["Our DFT code projects the states on free atoms' orbitals, made orthogonal by Löwdin's method, and our own script averages over energy, so counts and shares are approximate.", "A shell's centre is the mean energy of the middle 80% of its filled states, over all its element's atoms, and its marks are the means around their 10% and 90% points. Its count includes its share of the bonds, so a formally empty shell has one too.", "Energies are from the Fermi level, and states are counted down to −12 eV, or −17 for Al 3p. A shell may have gaps between its marks, so its centre is a mean and needn't be a level. Weight in a distant band can pull a mark far out, and the centre too.", "Densities of states are of both spins, and are converged to about 5%, except beside narrow peaks and in dips. Those at the Fermi level are averaged over about 0.1 eV, so beside a steep edge they take in its tail.", "The rest of the states lies in shells that aren't named, such as most elements' outer s, or in no orbital, as between the atoms. Most metals' empty p shells aren't projected on, so their neighbours' counts and shares take in part of that weight.", "These states are calculated without spin–orbit coupling, which would split Pt 5d.", "The remaining notes are on the crystal's structure and ground state.", "r²SCAN can give a metal moments that are too large, or that the real one lacks, and can choose the wrong order."], "caution": "The crystal's structure or ground state is in some doubt; see the notes after the results.", "structure": {"cell": {"a": 3.897, "c": 15.564}, "sites": [["Mn", "1a", 0, 0, 0], ["Pt", "1c", 0.5, 0.5, 0], ["Pt", "1d", 0.5, 0.5, 0.5], ["Pt", "2h", 0.5, 0.5, 0.2512], ["Pt", "4i", 0, 0.5, 0.1268], ["Pt", "4i", 0, 0.5, 0.3753], ["Al", "1b", 0, 0, 0.5], ["Al", "2g", 0, 0, 0.2503]], "relaxed_in": "r²SCAN", "starting_structure": "a guess, made by putting other elements into a known structure and scaling its cell"}, "values": {"filled_shells": {"Mn 3d": {"electrons_per_atom": 5.5, "centre_eV": -2.87, "lower_mark_eV": -5.2, "upper_mark_eV": -1.0}, "Pt 5d": {"electrons_per_atom": 9.0, "centre_eV": -3.6, "lower_mark_eV": -6.2, "upper_mark_eV": -1.1}, "Al 3p": {"electrons_per_atom": 2.1, "centre_eV": -5.06, "lower_mark_eV": -8.1, "upper_mark_eV": -1.6}}, "states_at_the_fermi_level_per_eV_per_atom": 0.74, "mean_states_per_eV_per_atom_in_ranges_from_the_fermi_level": {"−1.5 to 0 eV": 0.82, "−0.3 to 0 eV": 0.71, "0 to 0.3 eV": 0.61, "0 to 1.5 eV": 0.27}, "shares_at_the_fermi_level_percent": {"Pt 5d": 83, "Mn 3d": 3, "Al 3p": 2, "the rest": 12}, "states_at_the_fermi_level_per_eV_per_atom_of_its_element": {"Mn 3d": 0.32, "Pt 5d": 0.81, "Al 3p": 0.095}}, "ground_state": {"method": "r²SCAN", "program": "our DFT code", "energy_above_hull_meV_per_atom": 17, "magnetic_order": "antiferromagnetic", "kind_of_order_is_decided_in_this_method": false}, "notes_on_the_results": {"notes": ["Within 1.5 eV of the Fermi level the density of states, per eV and atom and averaged over about 0.1 eV, is highest (1.11) at the lower end of that range. Within 1.5 eV of the Fermi level it is lowest (0.079) at +1.00 eV.", "The remaining notes are on the crystal's structure and ground state.", "The magnetic order is undecided, since the lowest states are too close to rank with confidence."]}, "run_times": {"this_property": ["Our DFT code, r²SCAN single point with density of states (32 atoms, 243 k-points, 867-point k-mesh for the density of states, spin-polarised): 2.4 min on 16 vCPUs (AMD EPYC)."]}}